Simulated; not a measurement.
{"property": "local vibrational modes of a defect", "host": "α-quartz SiO₂", "formula": "SiO2", "defect": "a vacancy of Si paired with an interstitial H", "symbol": "v_Si–H_i", "charge": "-3", "space_group_of_the_host": "P3_221", "series": ["Local modes of an interstitial H paired with another defect, in α-quartz SiO₂", "Local modes of v_Si–H_i in α-quartz SiO₂, by charge", "Local modes of v_Si–H_i(-3) across hosts"], "method": "Every value is calculated by DFT, and not measured, in the plane-wave PAW program VASP 6.6.1, and is in the meta-GGA r²SCAN unless it's under another method's name. The cell has 144 sites, on the lattice of r²SCAN in our DFT code, with one mean-value k-point, a cutoff of 500 eV and the PAW files H_GW, O_GW_new and Si. Its charge has a uniform background, and its forces no correction for that. Each run began with a rough one in PBEsol, from neutral atoms, whose mismatch in charge can set off a BRMIX warning there. The form and spin that it starts from were the lowest at this charge in HSE06, in a search of many sites, shapes and spins in our DFT code, on an earlier build, in which this charge is stable for some Fermi levels. That leaves out states whose carrier spreads into the host's bands. Such a search misses a lower form in about 4% of cases. r²SCAN relaxed that start, and moved the light atom (H#1) by ±0.02 Å along three axes. The other force constants began as the perfect supercell's in r²SCAN, with guessed springs for new bonds. Those that a local mode needs were then calculated, by further moves along it, until at least 95% of it lay along calculated moves. That analysis is by our own code. To compare methods, the GGAs PBEsol and RPBE were each set to relax the defect in that cell, and to move it there along the highest of those modes, up to three (only the highest of a degenerate set), allowing for a small change in their shape. All keep that one lattice. Each method's own would change its values. A stretch's anharmonic levels solve Schrödinger's equation on r²SCAN's curve along that mode alone. That leaves out its coupling to bends, rotation and the neighbours' own motion, which matters most for H between two atoms or in a strong hydrogen bond. There is no dispersion term, spin–orbit coupling, temperature or zero-point expansion of the lattice.", "lab_check": "For modes of H, r²SCAN passed a check against 43 measured lines, mostly stretches, in Si, Ge, III–V and II–VI compounds and oxides. Taking the anharmonic fundamental where one is given, it was 3.3% off on average and 12% at worst, and its changes between defects in one host were 15% off, with the right sign in all 61 that were over 3%. Ten of those stretches have only a harmonic value, which was 5% too high on average. With the same anharmonic shifts, HSE06 was about 4% off (mostly too high), PBEsol 6% (mostly too low) and RPBE 3%. Over both H and heavier atoms, 45 isotope shifts were 4.6% off. Most of the measured lines were read in abstracts, reviews and tables, and no mode in a gap of the host's bands was among them.", "known_error": "Most defects' modes in such crystals differ by under 3% between this cell and a smaller one. But among those for which the smaller was given up, as here, they differed by up to 15%, and no cell larger than this one was tried. Harder PAW files at 950 eV changed 115 defects' modes by 0.5% on average and 7% at most. Moving every atom changed three defects' by at most 0.2%. A mode near a band's edge can count as local in one cell and not in another, and one can be missed if it's weakly localised, above all in a gap, or if it lies mostly on a displaced neighbour. Under 1,000 cm⁻¹ HSE06's values, which come from its forces, are now and then rough. ", "definitions": "A local mode here lies outside the perfect crystal's phonon bands (over 1% above their top, or in a gap and 2.5% clear of them), and has at least 30% of its kinetic energy on the light atoms and their neighbours. The defect's other atoms may have modes of their own, which are given apart, and only where they were calculated and lie over 2% above the bands. The point group is that of the atoms within about 3 Å of the defect, to 0.05 Å. Modes that it makes degenerate are given as one, at their mean, since the cell's shape and its k-points can split them, and can lower the point group too. Wavenumbers are harmonic unless they're called anharmonic, and are for each element's commonest isotope. Whether a mode shows in infrared absorption or Raman scattering isn't calculated. A light atom's force constants and own wavenumbers are with every other atom held, along its three principal axes, and aren't lines of a spectrum. Its quartiles are those of the wavenumbers among which its kinetic energy along that axis is shared once all atoms move. Inside the host's bands these are rough, since they rest mostly on the perfect crystal's force constants, and are no sharp lines. A small v is a vacancy.", "notes": ["A smaller cell, of 72 sites, was tried first and given up. A light atom's bond came out 2.2% off the search's.", "In a cell of 72 sites with one k-point the highest compared wavenumber moved by -13%, so the methods aren't compared there, and HSE06 wasn't run.", "Its values may then still depend on the cell's size and the k-points.", "PBEsol has no value for a mode that may mix strongly with others in that method, or that it found unstable."], "structure_in_r²SCAN": {"shape": "One Si lies between the sites, with 4 O at 1.61 to 1.63 Å. One O lies between the sites, with 2 Si at 1.61 to 1.63 Å. One O lies between the sites, with 2 Si at 1.59 to 1.84 Å. One H lies between the sites, with 1 O at 1.05 Å. A 4-fold site of Si is empty, 1.64 Å from the Si, 2.40 Å from the O and 5.14 Å from the O. A 4-fold site of Si is empty, 2.82 Å from the Si, 2.50 Å from the O and 2.65 Å from the O. A 2-fold site of O is empty, 1.72 Å from the Si, 1.09 Å from the O and 3.72 Å from the O. A 2-fold site of O is empty, 2.73 Å from the Si, 1.59 Å from the O and 1.44 Å from the O.", "point_group": "C1", "atoms_Å": {"H#1": "0.000 0.000 0.000", "O#2": "-0.353 0.968 0.209", "O#3": "0.378 -3.262 3.262", "Si#4": "2.863 -0.009 2.060", "Si#5": "0.489 -1.651 3.192", "O#6": "1.834 -1.212 2.429", "O#7": "0.265 -1.341 -0.453"}, "largest_force_left_eV/Å": 0.004}, "electrons_in_r²SCAN": {"net_spin_μB": 0, "least_gap_within_one_spin_at_the_k_point_eV": 4.44, "energies_of_other_net_spins_above_it_unrelaxed_eV": {"2 μB": 5.4}}, "top_of_the_host's_phonon_bands_in_r²SCAN": "1226 cm⁻¹, from the force constants of a perfect cell of 144 sites. Those lack the long-range field of the longest longitudinal optical waves, which may lie higher, or in a gap. Without that field a gap among the optical bands can also close, and a mode in it then isn't listed.", "local_modes": [{"r²SCAN_wavenumber_cm⁻¹": 2249, "degeneracy": 1, "lies": "83% above the host's phonon bands", "motion": "It mainly stretches O#2–H#1.", "shares_of_its_kinetic_energy": {"H#1": 0.91, "O#2": 0.08}, "moves_for_a_longest_of_1": {"H#1": "0.42 -0.91 -0.06", "O#2": "-0.03 0.07 0.01"}, "changes_of_bonds_with_those_moves": {"H#1–O#2": 1.06}, "direction_of_H#1's_move": "87° from the c axis", "isotopes_in_r²SCAN": [{"change": "D in place of H at H#1", "wavenumber_cm⁻¹": 1668, "shift_cm⁻¹": -580.9, "ratio_of_H's_to_D's": 1.348}, {"change": "¹⁸O in place of ¹⁶O at O#2", "wavenumber_cm⁻¹": 2239, "shift_cm⁻¹": -9.4}], "anharmonic_in_r²SCAN": {"fundamental_cm⁻¹": "not given, as the stretch pulls on the neighbours too hard for one coordinate to describe it, which makes its harmonic value rough too", "change_in_O#2–H#1_in_Å_and_energy_in_eV": ["-0.313 2.774", "-0.157 0.393", "0.000 0.000", "0.157 0.122", "0.313 0.263", "0.470 0.376", "0.627 0.741", "0.784 1.949"]}, "by_method_cm⁻¹": {"r²SCAN": 2249, "PBEsol": 1749, "RPBE": 2181}, "methods'_range_as_%_of_their_mean": 24.3}, {"r²SCAN_wavenumber_cm⁻¹": 1259, "degeneracy": 1, "lies": "3% above the host's phonon bands, but so near them that the longest longitudinal optical waves, which the cell lacks, may reach it", "motion": "H#1 moves across its bond to O#2: a bend, or wag.", "shares_of_its_kinetic_energy": {"H#1": 0.81, "O#2": 0.04}, "moves_for_a_longest_of_1": {"H#1": "-0.36 -0.03 -0.93", "O#2": "0.00 0.04 0.04"}, "changes_of_bonds_with_those_moves": {"H#1–O#2": 0.13}, "direction_of_H#1's_move": "21° from the c axis", "isotopes_in_r²SCAN": [{"change": "D in place of H at H#1", "no_value": "It then mixes with other modes, or no longer counts as local."}, {"change": "¹⁸O in place of ¹⁶O at O#2", "wavenumber_cm⁻¹": 1256, "shift_cm⁻¹": -2.9}], "by_method_cm⁻¹": {"r²SCAN": 1259, "PBEsol": 1244, "RPBE": 1234}, "methods'_range_as_%_of_their_mean": 2.0}, {"r²SCAN_wavenumber_cm⁻¹": 1028, "degeneracy": 1, "lies": "in the gap between the host's phonon bands, from 861 to 1062 cm⁻¹", "motion": "H#1 moves across its bond to O#2: a bend, or wag.", "shares_of_its_kinetic_energy": {"H#1": 0.81, "O#2": 0.03}, "moves_for_a_longest_of_1": {"H#1": "-0.85 -0.40 0.35"}, "direction_of_H#1's_move": "70° from the c axis", "isotopes_in_r²SCAN": [{"change": "D in place of H at H#1", "no_value": "It then mixes with other modes, or no longer counts as local."}], "by_method_cm⁻¹": {"r²SCAN": 1028, "RPBE": 1004}, "methods'_range_as_%_of_their_mean": 2.4}], "light_atoms_in_r²SCAN": [{"atom": "H#1", "neighbours_Å": {"O#2": 1.051}, "nearest_N_O_or_F_that_it_faces": "O#7, at 1.44 Å from it and 2.48 Å from O#2, with an angle of 169° at the H", "principal_axes": [{"axis": "-0.43 0.90 0.04", "force_constant_eV/Å²": 17.2, "own_wavenumber_cm⁻¹": 2152, "quartiles_cm⁻¹": [2250, 2250, 2250]}, {"axis": "0.30 0.11 0.95", "force_constant_eV/Å²": 5.41, "own_wavenumber_cm⁻¹": 1208, "quartiles_cm⁻¹": [1260, 1260, 1260]}, {"axis": "0.85 0.42 -0.32", "force_constant_eV/Å²": 3.8, "own_wavenumber_cm⁻¹": 1013, "quartiles_cm⁻¹": [1030, 1030, 1030]}], "harmonic_zero_point_energy_saved_by_D_meV": 77}], "bonds_by_method_Å": {"H#1–O#2": {"r²SCAN": 1.051, "PBEsol": 1.105, "RPBE": 1.06}, "H#1···O#7": {"r²SCAN": 1.44, "PBEsol": 1.338, "RPBE": 1.441}}, "host_crystal": {"primitive_cell_Å": ["4.9192 0.0000 0.0000", "-2.4596 4.2602 0.0000", "0.0000 0.0000 5.4160"], "supercell_matrices": {"144 sites": [[-2, 1, 0], [-2, -3, 0], [2, 1, 2]]}}, "run_times": ["r²SCAN relaxation, force constants and local modes, in VASP, in the small cell (72 atoms): 4,839 s on 16 vCPUs (Intel Xeon).", "r²SCAN relaxation, force constants and local modes, in VASP, in the main cell (144 atoms): 20,482 s on 16 vCPUs (AMD EPYC).", "r²SCAN relaxation and displacements, in VASP, in the small cell (72 atoms): 3,604 s on 16 vCPUs (AMD EPYC).", "PBEsol relaxation and displacements, in VASP, in the main cell (144 atoms): 3,075 s on 16 vCPUs (Intel Xeon).", "RPBE relaxation and displacements, in VASP, in the main cell (144 atoms): 2,175 s on 16 vCPUs (Intel Xeon).", "r²SCAN single point at another spin, in VASP, in the main cell, begun again by direct minimisation as density mixing had failed (144 atoms): 5,791 s on 32 vCPUs (Intel Xeon)."]}